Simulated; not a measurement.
{"material": "P2₁2₁2₁ BaSiO₃(001) on P-4m2 AlInP₂(001) [zincblende (100)]", "family": "junctions of semiconductors and insulators", "design": {"substrate": "AlInP2", "film": "BaSiO3", "fit": 1}, "method": "One abrupt interface between two stoichiometric slabs in vacuum, at 0 K, with the film strained to the substrate. Indices are on the axes of each space group's standard setting. Each crystal was relaxed beforehand in r²SCAN+rVV10 in VASP. The learned potential PET-MAD ranked its faces and endings, and with D3 chose the arrangement, and but for magnetic metals and some other magnets set the film's thinning and inner displacements and each slab's far face, which DFT holds as they are. r²SCAN+rVV10 in our DFT code (PAW, 480 eV, dipole correction) relaxed up to 6 Å on each side of the interface, and the same atoms of each slab alone, for up to three pairs of endings. The values are those of the pair with the highest work of separation less the cost of its two cuts, which is the potential's less what the bare slabs gain in DFT. Band edges are those of the unstrained bulk crystals in HSE06, plus any spin–orbit shift from r²SCAN in VASP, lined up by the atoms' potentials in each slab's middle, and followed to the interface along any field there.", "check_against_measurements": {"summary": "The valence offsets were compared with published measurements on 103 pairs, whatever face was measured, and the conduction offsets on 40, many of them derived from measured gaps. They were 0.91 and 0.93 eV off (root mean square). Half of the valence offsets were within 0.38 eV, but 19 missed by over 1 eV, and the worst by 3.9 eV. Sorted afterwards, those with a face that is said to be made neutral by a partly filled plane, or with a warning of a field, did no better than predicting no change, and those with a gap of over 6 eV were about 1.2 eV off. The work and the dipole are unchecked. About a fifth of the library was added after this comparison: most of its magnets, ordered alloys and semimetals, every crystal of over 24 atoms, and those with Pr, Nd or a noble gas.", "properties": {"valence offset": {"bar": "missed, with a mean error in a change of 0.92 eV, against a bar of 0.35 and 1.76 for predicting no change", "least_change_taken_as_resolved": "0.95 eV"}, "conduction offset": {"bar": "missed, with a mean error in a change of 0.70 eV, against a bar of 0.35 and 1.42 for predicting no change", "least_change_taken_as_resolved": "0.95 eV"}}}, "warnings": ["Under this face, AlInP₂'s ordered cell has planes with unlike shares of In and Al, where a random alloy's are alike. So its bare levels and the values belong to this ordering and ending, and needn't be the alloy's.", "AlInP₂ is a small ordered cell, which stands for a crystal whose mixed atoms are usually disordered. Its gap and band edges may differ from a random one's by a few tenths of an eV.", "Nothing tests how far the two crystals would react in time, or whether this interface could be grown. Other faces, endings or oxygen contents can give very different values."], "caution": "Some of these results are doubtful; see the notes after them.", "substrate": {"formula": "AlInP2", "space_group": "P-4m2", "lattice_lengths_A": [4.0, 4.0, 5.688], "face": "(001)", "cells_in_the_ending": 2, "outer_planes_before_relaxing": "In, P₂ at 1.5 Å, Al₂ at 2.8 Å", "on_the_relaxed_bare_face": "each element's outermost atom lies at a depth of 0.0 Å for In, 0.3 Å for P and 1.7 Å for Al", "hse06_gap_eV": 2.19, "r2scan_rvv10_gap_without_spin_orbit_coupling_eV": 1.84, "spin_orbit_coupling_included": true, "bare_ionisation_energy_eV": 5.24, "bare_electron_affinity_eV": 3.06}, "film": {"formula": "BaSiO3", "space_group": "P2_12_12_1", "lattice_lengths_A": [4.569, 5.577, 12.419], "face": "(001)", "cells_in_the_ending": 1, "outer_planes_before_relaxing": "O, Ba at 0.3 Å, SiO at 1.0 Å, O at 1.5 Å", "on_the_relaxed_bare_face": "each element's outermost atom lies at a depth of 0.0 Å for O, 0.3 Å for Ba and 1.1 Å for Si", "note": "The lattice lengths are the unstrained crystal's, and the bare levels the strained film's.", "hse06_gap_eV": 6.46, "r2scan_rvv10_gap_without_spin_orbit_coupling_eV": 5.34, "spin_orbit_coupling_included": true, "bare_ionisation_energy_eV": 6.4, "bare_electron_affinity_eV": -0.06}, "fit": "5 cells of BaSiO₃(001) on 8 of AlInP₂(001), with [010] along [110], in 128.0 Å² and 278 atoms; the film is strained by +1.4% and −1.0% in the plane and −0.1% along its normal", "values": {"valence_offset_eV": -3.02, "conduction_offset_eV": 1.26, "work_of_separation_J_per_m2": 0.86, "shortest_distance_across_A": 2.15, "interface_dipole_eV": -1.87, "alignment": "straddling (type I), with the lower conduction edge in AlInP₂ and the higher valence edge in AlInP₂"}, "standard_errors": {}, "definitions": {"valence_offset_eV": "The film's valence edge less the substrate's.", "conduction_offset_eV": "The film's conduction edge less the substrate's.", "work_of_separation_J_per_m2": "The energy to part the interface into two relaxed slabs, with the film still strained.", "shortest_distance_across_A": "The shortest distance between an atom of the substrate and one of the film.", "interface_dipole_eV": "How far joining raises the film's levels against the substrate's, from where a common vacuum level puts them."}, "search": ["the learned potential PET-MAD, with D3's dispersion, relaxed 32 placings, and has a work of separation of 0.92 J/m² for this one", "AlInP₂(001) is made neutral by a partly filled outer plane, and ends, before relaxing and in 2 cells of its face, in In, P₂ at 1.5 Å, Al₂ at 2.8 Å", "BaSiO₃ ends, before relaxing and in one cell of its face, in O, Ba at 0.3 Å, SiO at 1.0 Å, O at 1.5 Å", "AlInP₂'s indices are on its ordered cell's axes, and its (001) is the (100) face of its parent zincblende", "BaSiO₃ is chiral, and the search may have laid it in either hand"], "other_endings": [], "bonding": "shortest distance across 2.15 Å (O–In, the film's atom first); contacts within 1.17 times their covalent radii and 0.7 Å of both atoms' shortest: O–In 3.1 per nm² at 2.15–2.22 Å, Ba–P 5.5 per nm² at 3.23–3.58 Å", "structure": {"cell_A": [[4.0, 4.0, 0.0], [-15.998, 15.998, 0.0], [0.0, 0.0, 53.76]], "symbols": "In P P Al Al P P In In P P Al Al P P In In P P Al Al P P In In P P Al Al P P In In P P Al Al P P In In P P Al Al P P In In P P Al Al P P In In P P Al Al P P In In P P Al Al P P In In P P Al Al P P In In P P Al Al P P In In P P Al Al P P In In P P Al Al P P In In P P Al Al P P In In P P Al Al P P In In P P Al Al P P In O Ba O Si O O Si O Ba O O Ba O Si O O Si O Ba O O Ba O Si O O Si O Ba O O Ba O Si O O Si O Ba O O Ba O Si O O Si O Ba O O Ba O Si O O Si O Ba O O Ba O Si O O Si O Ba O O Ba O Si O O Si O Ba O O Ba O Si O O Si O Ba O O Ba O Si O O Si O Ba O O Ba O Si O O Si O Ba O O Ba O Si O O Si O Ba O O Ba O Si O O Si O Ba O O Ba O Si O O Si O Ba O O Ba O Si O O Si O Ba O", "substrate_atoms": 128, "positions_from_the_learned_potential_A": [[-0.0, 0.01, 7.22], [-0.0, 5.65, 7.52], [-0.0, 2.36, 7.52], [2.0, 2.0, 8.88], [2.0, 6.0, 8.88], [2.02, 4.0, 10.2], [-2.02, 4.0, 10.2], [0.0, 0.0, 11.75], [0.0, 4.0, 11.75], [-0.0, 6.0, 13.3], [0.0, 2.0, 13.3], [2.0, 2.0, 14.59], [2.0, 6.0, 14.59], [2.0, 4.0, 15.89], [-2.0, 4.0, 15.89], [0.0, 0.0, 17.44], [0.0, 4.0, 17.44], [-0.0, 6.0, 18.99], [0.0, 2.0, 18.99], [2.0, 2.0, 20.28], [2.0, 6.0, 20.28], [2.0, 4.0, 21.57], [-2.0, 4.0, 21.57], [-12.0, 19.98, 23.15], [-0.01, 3.99, 23.08], [-0.0, 5.97, 24.61], [-0.05, 2.03, 24.63], [1.93, 2.03, 25.94], [1.96, 6.0, 25.94], [2.21, 4.02, 27.33], [-2.41, 4.04, 27.13], [-0.14, 4.06, 27.93], [-4.0, 4.01, 7.22], [-4.0, 9.65, 7.52], [-4.0, 6.36, 7.52], [-2.0, 6.0, 8.88], [-2.0, 10.0, 8.88], [-1.98, 8.0, 10.2], [-6.02, 8.0, 10.2], [-4.0, 4.0, 11.75], [-4.0, 8.0, 11.75], [-4.0, 10.0, 13.3], [-4.0, 6.0, 13.3], [-2.0, 6.0, 14.59], [-2.0, 10.0, 14.59], [-2.0, 8.0, 15.89], [-6.0, 8.0, 15.89], [-4.0, 4.0, 17.44], [-4.0, 8.0, 17.44], [-4.0, 10.0, 18.99], [-4.0, 6.0, 18.99], [-2.0, 6.0, 20.28], [-2.0, 10.0, 20.28], [-2.0, 8.0, 21.57], [-6.0, 8.0, 21.57], [-4.0, 4.02, 23.14], [-4.0, 8.02, 23.09], [-3.95, 9.98, 24.63], [-3.99, 6.06, 24.62], [-1.99, 6.04, 25.89], [-5.96, 5.98, 25.95], [-1.61, 8.0, 27.29], [-6.22, 8.0, 27.23], [-3.92, 7.79, 27.96], [-8.0, 8.01, 7.22], [-8.0, 13.65, 7.52], [-8.0, 10.36, 7.52], [-6.0, 10.0, 8.88], [-6.0, 14.0, 8.88], [-5.98, 12.0, 10.2], [-10.01, 12.0, 10.2], [-4.0, 12.0, 11.75], [-8.0, 12.0, 11.75], [-8.0, 14.0, 13.3], [-8.0, 10.0, 13.3], [-6.0, 10.0, 14.59], [-6.0, 14.0, 14.59], [-6.0, 12.0, 15.89], [-10.0, 12.0, 15.89], [-4.0, 12.0, 17.44], [-8.0, 12.0, 17.44], [-8.0, 14.0, 18.99], [-8.0, 10.0, 18.99], [-6.0, 10.0, 20.28], [-6.0, 14.0, 20.28], [-6.0, 12.0, 21.57], [-10.0, 12.0, 21.57], [-7.99, 8.03, 23.15], [-8.0, 12.04, 23.15], [-8.01, 13.98, 24.78], [-7.95, 10.04, 24.68], [-5.9, 10.02, 25.96], [-9.94, 9.96, 26.02], [-5.5, 11.97, 27.34], [-10.11, 11.86, 27.46], [-7.74, 11.53, 28.12], [-12.0, 12.01, 7.22], [-12.0, 17.65, 7.52], [-12.0, 14.36, 7.52], [-10.0, 14.0, 8.88], [-10.0, 18.0, 8.88], [-9.98, 16.0, 10.2], [-14.01, 16.0, 10.2], [-12.0, 12.0, 11.75], [-12.0, 16.0, 11.75], [-12.0, 18.0, 13.3], [-12.0, 14.0, 13.3], [-10.0, 14.0, 14.59], [-10.0, 18.0, 14.59], [-10.0, 16.0, 15.89], [-14.0, 16.0, 15.89], [-12.0, 12.0, 17.44], [-12.0, 16.0, 17.44], [-12.0, 18.0, 18.99], [-12.0, 14.0, 18.99], [-10.0, 14.0, 20.28], [-10.0, 18.0, 20.28], [-10.0, 16.0, 21.57], [-14.0, 16.0, 21.57], [-8.0, 15.98, 23.2], [-12.0, 15.93, 23.14], [-12.05, 17.95, 24.65], [-11.97, 13.98, 24.77], [-9.99, 13.97, 26.2], [-10.05, 17.99, 25.97], [-9.9, 16.09, 27.47], [-14.5, 16.0, 27.16], [-12.28, 16.33, 28.05], [-7.59, 13.02, 46.54], [-8.06, 15.66, 46.26], [-9.52, 11.1, 45.79], [-8.21, 11.99, 45.5], [-10.21, 14.07, 45.12], [-8.39, 12.69, 43.98], [-9.42, 13.95, 43.67], [-8.51, 15.27, 43.47], [-9.91, 10.6, 42.81], [-10.37, 13.49, 42.47], [-6.83, 13.92, 40.44], [-9.66, 14.35, 40.12], [-8.97, 11.73, 39.54], [-10.29, 10.86, 39.27], [-11.52, 11.92, 38.9], [-6.17, 14.08, 37.81], [-8.31, 16.05, 37.44], [-9.21, 14.75, 37.17], [-8.6, 12.22, 36.59], [-11.34, 12.56, 36.26], [-7.69, 12.79, 34.24], [-8.1, 15.66, 33.98], [-9.63, 11.03, 33.35], [-8.29, 11.86, 33.09], [-10.17, 14.06, 32.92], [-8.41, 12.68, 31.64], [-9.52, 13.89, 31.39], [-8.63, 15.19, 31.12], [-10.2, 10.57, 30.52], [-10.59, 13.33, 30.38], [-4.4, 9.82, 46.54], [-4.86, 12.46, 46.26], [-6.32, 7.9, 45.79], [-5.01, 8.79, 45.5], [-7.01, 10.87, 45.12], [-5.19, 9.49, 43.98], [-6.22, 10.75, 43.67], [-5.31, 12.07, 43.47], [-6.71, 7.4, 42.81], [-7.17, 10.29, 42.47], [-3.63, 10.72, 40.44], [-6.46, 11.15, 40.12], [-5.77, 8.53, 39.54], [-7.09, 7.66, 39.27], [-8.32, 8.72, 38.9], [-2.97, 10.88, 37.81], [-5.11, 12.85, 37.44], [-6.01, 11.55, 37.17], [-5.4, 9.02, 36.59], [-8.14, 9.36, 36.26], [-4.66, 9.64, 34.08], [-4.93, 12.41, 33.94], [-6.45, 7.75, 33.15], [-5.16, 8.68, 32.91], [-7.15, 10.72, 32.66], [-5.36, 9.45, 31.41], [-6.37, 10.76, 31.19], [-5.44, 12.06, 31.11], [-7.01, 7.36, 30.31], [-7.4, 10.43, 29.99], [-1.2, 6.62, 46.54], [-1.66, 9.26, 46.26], [-3.12, 4.71, 45.79], [-1.81, 5.59, 45.5], [-3.81, 7.67, 45.12], [-1.99, 6.29, 43.98], [-3.02, 7.55, 43.67], [-2.11, 8.87, 43.47], [-3.51, 4.2, 42.81], [-3.97, 7.09, 42.47], [-0.43, 7.52, 40.44], [-3.26, 7.95, 40.12], [-2.57, 5.34, 39.54], [-3.89, 4.46, 39.27], [-5.12, 5.52, 38.9], [0.23, 7.68, 37.81], [-1.91, 9.65, 37.44], [-2.81, 8.35, 37.17], [-2.2, 5.82, 36.59], [-4.94, 6.16, 36.26], [-1.4, 6.48, 34.13], [-1.7, 9.24, 33.87], [-3.16, 4.6, 33.12], [-1.86, 5.52, 32.93], [-3.9, 7.65, 32.56], [-1.99, 6.33, 31.47], [-3.05, 7.56, 31.14], [-2.2, 8.9, 30.95], [-3.62, 4.13, 30.23], [-4.03, 7.05, 29.96], [2.0, 3.42, 46.54], [1.54, 6.06, 46.26], [0.08, 1.51, 45.79], [1.39, 2.39, 45.5], [-0.61, 4.47, 45.12], [1.21, 3.09, 43.98], [0.18, 4.35, 43.67], [1.09, 5.67, 43.47], [-0.31, 1.0, 42.81], [-0.77, 3.89, 42.47], [2.77, 4.32, 40.44], [-0.06, 4.75, 40.12], [0.63, 2.14, 39.54], [-0.69, 1.26, 39.27], [-1.92, 2.32, 38.9], [3.43, 4.48, 37.81], [1.29, 6.45, 37.44], [0.39, 5.15, 37.17], [1.0, 2.62, 36.59], [-1.75, 2.96, 36.26], [1.86, 3.26, 34.18], [1.56, 6.05, 33.88], [0.04, 1.45, 33.17], [1.38, 2.31, 32.98], [-0.57, 4.51, 32.59], [1.33, 3.13, 31.53], [0.3, 4.38, 31.18], [1.18, 5.69, 30.95], [-0.21, 0.85, 30.25], [-0.65, 3.85, 29.99], [-10.79, 16.22, 46.54], [-11.26, 18.86, 46.26], [-12.71, 14.3, 45.79], [-11.41, 15.19, 45.5], [-13.41, 17.27, 45.12], [-11.58, 15.89, 43.98], [-12.62, 17.15, 43.67], [-11.71, 18.47, 43.47], [-13.11, 13.8, 42.81], [-13.57, 16.69, 42.47], [-10.03, 17.11, 40.44], [-12.86, 17.54, 40.12], [-12.17, 14.93, 39.54], [-13.49, 14.06, 39.27], [-14.72, 15.12, 38.9], [-9.37, 17.28, 37.81], [-11.51, 19.25, 37.44], [-12.41, 17.95, 37.17], [-11.8, 15.42, 36.59], [-14.54, 15.76, 36.26], [-10.97, 16.15, 34.29], [-11.25, 18.87, 33.95], [-12.75, 14.26, 33.34], [-11.42, 15.13, 33.15], [-13.41, 17.22, 32.62], [-11.44, 15.92, 31.68], [-12.43, 17.17, 31.29], [-11.57, 18.51, 31.17], [-13.09, 13.59, 30.4], [-13.22, 16.7, 29.96]], "relaxed_positions_A": [[-0.0, 0.01, 7.22], [-0.0, 5.65, 7.52], [-0.0, 2.36, 7.52], [2.0, 2.0, 8.88], [2.0, 6.0, 8.88], [2.02, 4.0, 10.2], [-2.02, 4.0, 10.2], [0.0, 0.0, 11.75], [0.0, 4.0, 11.75], [0.0, 6.0, 13.3], [0.0, 2.0, 13.3], [2.0, 2.0, 14.59], [2.0, 6.0, 14.59], [2.0, 4.0, 15.89], [-2.0, 4.0, 15.89], [0.0, 0.0, 17.44], [0.0, 4.0, 17.44], [0.0, 6.0, 18.99], [0.0, 2.0, 18.99], [2.0, 2.0, 20.28], [2.0, 6.0, 20.28], [2.0, 4.0, 21.57], [-2.0, 4.0, 21.57], [-12.0, 19.97, 23.13], [-0.01, 4.0, 23.08], [-0.0, 5.98, 24.61], [-0.05, 2.02, 24.63], [1.92, 2.01, 25.93], [1.97, 6.0, 25.93], [2.21, 4.01, 27.35], [-2.4, 4.05, 27.15], [-0.14, 4.12, 27.95], [-4.0, 4.01, 7.22], [-4.0, 9.65, 7.52], [-4.0, 6.36, 7.52], [-2.0, 6.0, 8.88], [-2.0, 10.0, 8.88], [-1.98, 8.0, 10.2], [-6.02, 8.0, 10.2], [-4.0, 4.0, 11.75], [-4.0, 8.0, 11.75], [-4.0, 10.0, 13.3], [-4.0, 6.0, 13.3], [-2.0, 6.0, 14.59], [-2.0, 10.0, 14.59], [-2.0, 8.0, 15.89], [-6.0, 8.0, 15.89], [-4.0, 4.0, 17.44], [-4.0, 8.0, 17.44], [-4.0, 10.0, 18.99], [-4.0, 6.0, 18.99], [-2.0, 6.0, 20.28], [-2.0, 10.0, 20.28], [-2.0, 8.0, 21.57], [-6.0, 8.0, 21.57], [-3.99, 4.02, 23.12], [-4.0, 8.03, 23.08], [-3.94, 9.99, 24.64], [-4.0, 6.05, 24.62], [-2.0, 6.04, 25.89], [-5.96, 5.98, 25.95], [-1.62, 7.99, 27.31], [-6.21, 8.01, 27.24], [-3.92, 7.82, 27.99], [-8.0, 8.01, 7.22], [-8.0, 13.65, 7.52], [-8.0, 10.36, 7.52], [-6.0, 10.0, 8.88], [-6.0, 14.0, 8.88], [-5.98, 12.0, 10.2], [-10.01, 12.0, 10.2], [-4.0, 12.0, 11.75], [-8.0, 12.0, 11.75], [-8.0, 14.0, 13.3], [-8.0, 10.0, 13.3], [-6.0, 10.0, 14.59], [-6.0, 14.0, 14.59], [-6.0, 12.0, 15.89], [-10.0, 12.0, 15.89], [-4.0, 12.0, 17.44], [-8.0, 12.0, 17.44], [-8.0, 14.0, 18.99], [-8.0, 10.0, 18.99], [-6.0, 10.0, 20.28], [-6.0, 14.0, 20.28], [-6.0, 12.0, 21.57], [-10.0, 12.0, 21.57], [-7.99, 8.03, 23.13], [-8.0, 12.03, 23.14], [-8.01, 13.99, 24.78], [-7.95, 10.03, 24.68], [-5.91, 10.01, 25.94], [-9.94, 9.96, 26.01], [-5.52, 11.98, 27.35], [-10.12, 11.87, 27.45], [-7.76, 11.56, 28.13], [-12.0, 12.01, 7.22], [-12.0, 17.65, 7.52], [-12.0, 14.36, 7.52], [-10.0, 14.0, 8.88], [-10.0, 18.0, 8.88], [-9.98, 16.0, 10.2], [-14.01, 16.0, 10.2], [-12.0, 12.0, 11.75], [-12.0, 16.0, 11.75], [-12.0, 18.0, 13.3], [-12.0, 14.0, 13.3], [-10.0, 14.0, 14.59], [-10.0, 18.0, 14.59], [-10.0, 16.0, 15.89], [-14.0, 16.0, 15.89], [-12.0, 12.0, 17.44], [-12.0, 16.0, 17.44], [-12.0, 18.0, 18.99], [-12.0, 14.0, 18.99], [-10.0, 14.0, 20.28], [-10.0, 18.0, 20.28], [-10.0, 16.0, 21.57], [-14.0, 16.0, 21.57], [-8.0, 15.98, 23.17], [-12.0, 15.94, 23.14], [-12.05, 17.95, 24.66], [-11.97, 13.97, 24.77], [-9.99, 13.97, 26.17], [-10.05, 17.97, 25.97], [-9.88, 16.08, 27.48], [-14.49, 15.99, 27.18], [-12.26, 16.34, 28.05], [-7.6, 13.04, 46.53], [-8.07, 15.67, 46.25], [-9.52, 11.12, 45.78], [-8.21, 12.0, 45.5], [-10.22, 14.08, 45.11], [-8.39, 12.71, 43.98], [-9.42, 13.97, 43.66], [-8.52, 15.29, 43.47], [-9.92, 10.61, 42.81], [-10.38, 13.51, 42.46], [-6.84, 13.93, 40.44], [-9.66, 14.36, 40.11], [-8.98, 11.75, 39.54], [-10.3, 10.88, 39.27], [-11.53, 11.94, 38.89], [-6.17, 14.09, 37.8], [-8.32, 16.07, 37.43], [-9.22, 14.77, 37.16], [-8.61, 12.24, 36.58], [-11.35, 12.58, 36.26], [-7.67, 12.8, 34.25], [-8.1, 15.67, 33.97], [-9.62, 11.03, 33.39], [-8.28, 11.86, 33.1], [-10.17, 14.06, 32.94], [-8.41, 12.68, 31.66], [-9.52, 13.9, 31.4], [-8.62, 15.2, 31.15], [-10.19, 10.57, 30.51], [-10.59, 13.33, 30.4], [-4.4, 9.84, 46.53], [-4.87, 12.47, 46.25], [-6.32, 7.92, 45.78], [-5.01, 8.8, 45.5], [-7.02, 10.88, 45.11], [-5.19, 9.51, 43.98], [-6.23, 10.77, 43.66], [-5.32, 12.09, 43.47], [-6.72, 7.41, 42.81], [-7.18, 10.31, 42.46], [-3.64, 10.73, 40.44], [-6.46, 11.16, 40.11], [-5.78, 8.55, 39.54], [-7.1, 7.68, 39.27], [-8.33, 8.74, 38.89], [-2.97, 10.9, 37.8], [-5.12, 12.87, 37.43], [-6.02, 11.57, 37.16], [-5.41, 9.04, 36.58], [-8.15, 9.38, 36.26], [-4.64, 9.65, 34.1], [-4.93, 12.42, 33.93], [-6.44, 7.75, 33.18], [-5.16, 8.68, 32.92], [-7.15, 10.73, 32.67], [-5.37, 9.44, 31.43], [-6.37, 10.76, 31.21], [-5.44, 12.05, 31.13], [-7.01, 7.36, 30.3], [-7.4, 10.42, 30.0], [-1.2, 6.64, 46.53], [-1.67, 9.27, 46.25], [-3.12, 4.72, 45.78], [-1.81, 5.6, 45.5], [-3.82, 7.69, 45.11], [-1.99, 6.31, 43.98], [-3.03, 7.57, 43.66], [-2.12, 8.89, 43.47], [-3.52, 4.21, 42.81], [-3.98, 7.11, 42.46], [-0.44, 7.53, 40.44], [-3.26, 7.96, 40.11], [-2.58, 5.35, 39.54], [-3.9, 4.48, 39.27], [-5.13, 5.54, 38.89], [0.23, 7.7, 37.8], [-1.92, 9.67, 37.43], [-2.82, 8.37, 37.16], [-2.21, 5.84, 36.58], [-4.95, 6.18, 36.26], [-1.4, 6.48, 34.15], [-1.7, 9.24, 33.85], [-3.16, 4.6, 33.15], [-1.85, 5.52, 32.95], [-3.9, 7.64, 32.58], [-1.99, 6.32, 31.49], [-3.06, 7.55, 31.16], [-2.21, 8.89, 30.96], [-3.62, 4.12, 30.23], [-4.03, 7.02, 29.98], [2.0, 3.44, 46.53], [1.53, 6.07, 46.25], [0.08, 1.52, 45.78], [1.39, 2.4, 45.5], [-0.62, 4.49, 45.11], [1.21, 3.11, 43.98], [0.17, 4.37, 43.66], [1.08, 5.69, 43.47], [-0.32, 1.01, 42.81], [-0.78, 3.91, 42.46], [2.76, 4.33, 40.44], [-0.07, 4.76, 40.11], [0.62, 2.15, 39.54], [-0.7, 1.28, 39.27], [-1.93, 2.34, 38.89], [3.42, 4.5, 37.8], [1.28, 6.47, 37.43], [0.38, 5.17, 37.16], [0.99, 2.64, 36.58], [-1.75, 2.98, 36.26], [1.88, 3.28, 34.19], [1.56, 6.06, 33.86], [0.06, 1.45, 33.23], [1.39, 2.32, 33.01], [-0.57, 4.51, 32.61], [1.31, 3.11, 31.55], [0.3, 4.37, 31.2], [1.18, 5.68, 30.96], [-0.17, 0.86, 30.22], [-0.66, 3.84, 30.02], [-10.8, 16.24, 46.53], [-11.27, 18.87, 46.25], [-12.72, 14.32, 45.78], [-11.41, 15.2, 45.5], [-13.42, 17.28, 45.11], [-11.59, 15.91, 43.98], [-12.62, 17.17, 43.66], [-11.72, 18.49, 43.47], [-13.12, 13.81, 42.81], [-13.58, 16.71, 42.46], [-10.04, 17.13, 40.44], [-12.86, 17.56, 40.11], [-12.18, 14.95, 39.54], [-13.5, 14.08, 39.27], [-14.73, 15.14, 38.89], [-9.37, 17.29, 37.8], [-11.52, 19.27, 37.43], [-12.42, 17.97, 37.16], [-11.81, 15.44, 36.58], [-14.55, 15.78, 36.26], [-10.94, 16.16, 34.3], [-11.25, 18.88, 33.94], [-12.74, 14.28, 33.4], [-11.41, 15.14, 33.17], [-13.4, 17.23, 32.65], [-11.45, 15.91, 31.7], [-12.44, 17.17, 31.3], [-11.56, 18.5, 31.17], [-13.09, 13.6, 30.38], [-13.23, 16.7, 29.99]], "largest_force_eV_per_A": 0.051}, "notes_on_the_results": {"warnings": ["AlInP₂'s bare levels, and so the dipole, are those of its partly filled plane, and may be far from a real surface's. So may the line-up, where the crystals hardly bond."]}, "run_times": ["structure search with the learned potential PET-MAD and D3 (278 atoms): 1,068 s on 16 vCPUs (AMD EPYC).", "r²SCAN+rVV10 potentials and edges of a bulk crystal in our DFT code, 2 runs (4 to 20 atoms): 5 to 14 s each on 16 vCPUs (AMD EPYC).", "HSE06 band edges of a bulk crystal in our DFT code, 2 runs (4 to 20 atoms): 7 to 12 s each on 16 vCPUs (AMD EPYC).", "r²SCAN+rVV10 relaxation of a slab in our DFT code (278 atoms): 761 s on 60 vCPUs (Intel Xeon).", "r²SCAN+rVV10 single point of a slab in our DFT code (278 atoms): 274 s on 60 vCPUs (Intel Xeon).", "r²SCAN+rVV10 relaxation of a slab in our DFT code, 2 runs (128 to 150 atoms): 144 to 428 s each on 16 vCPUs (AMD EPYC, Intel Xeon).", "r²SCAN+rVV10 single point of a slab in our DFT code, 2 runs (128 to 150 atoms): 110 to 244 s each on 16 vCPUs (AMD EPYC, Intel Xeon)."]}